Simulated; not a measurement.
{"series": "Solutes and the host's own atoms diffusing along the Σ5 (310)[001] symmetric tilt boundary of W (bcc)", "what_changes": "the moving element", "about": "These values are gathered from the members' own records, and the series may have further members that aren't given here. A pair of members is compared in the methods that have both. The methods disagree on it if two put it in opposite orders, each by more than any stated margin, and it's otherwise too close to tell if one is within that margin. Signs are counted likewise. A percentage is null where the mean size is within the margin. Agreement between methods doesn't show that they're right.", "quantities": [{"quantity": "activation energy in the easiest direction, in eV", "methods_and_checks": [{"for": ["H", "B", "C", "N", "O", "F", "Mg", "Al", "Si", "P", "S", "Cl", "Ti", "Ni", "Cu", "Mo", "Ru", "Ta", "W's own atoms", "Re"], "about": "r²SCAN forms and saddles in the DFT code, from a learned potential's search, with the other methods as single points on those structures, scaled to their own lattices. They're at 0 K, with one defect in a small periodic cell. Each activation energy counts from the lowest state in its own cell, so a boundary that binds the mover can have a higher one than the crystal and still carry more. H, B, C, N and O were made to travel only as interstitials. This sort missed its lab check, of activation energies in metals. Differences between guests in one metal were off by 0.41 eV, or 148% of their measured size. Differences between metals' self-diffusion were off by 0.50 eV, or 54% of their measured size. Most guests' measurements are of the triple product, which includes segregation, and were compared with the route's top over the guest in the perfect crystal. The median of three of our higher-energy boundaries stood for a polycrystal. Each was taken in its easiest direction, though a real polycrystal needs the harder ones too."}, {"for": ["Mn", "Co"], "about": "r²SCAN forms and saddles in the DFT code, from a learned potential's search, with the other methods as single points on those structures, scaled to their own lattices. They're at 0 K, with one defect in a small periodic cell. Each activation energy counts from the lowest state in its own cell, so a boundary that binds the mover can have a higher one than the crystal and still carry more. H, B, C, N and O were made to travel only as interstitials. This sort missed its lab check, of activation energies in metals. Differences between guests in one metal were off by 0.41 eV, or 148% of their measured size. Differences between metals' self-diffusion were off by 0.50 eV, or 54% of their measured size. Most guests' measurements are of the triple product, which includes segregation, and were compared with the route's top over the guest in the perfect crystal. The median of three of our higher-energy boundaries stood for a polycrystal. Each was taken in its easiest direction, though a real polycrystal needs the harder ones too."}], "members": [{"member": "H", "r²SCAN": 0.36, "PBEsol": 0.41, "RPBE": 0.35}, {"member": "B", "r²SCAN": 2.91, "PBEsol": 2.8, "RPBE": 2.67}, {"member": "C", "r²SCAN": 2.0, "PBEsol": 2.0, "RPBE": 1.79}, {"member": "N", "r²SCAN": 1.16, "PBEsol": 1.15, "RPBE": 1.1}, {"member": "O", "r²SCAN": 0.91, "PBEsol": 0.9, "RPBE": 0.79}, {"member": "F", "r²SCAN": 0.6, "PBEsol": 0.61, "RPBE": 0.56}, {"member": "Mg", "r²SCAN": 3.59, "PBEsol": 3.36, "RPBE": 3.23}, {"member": "Al", "r²SCAN": 3.49, "PBEsol": 3.1, "RPBE": 3.08}, {"member": "Si", "r²SCAN": 2.7, "PBEsol": 2.31, "RPBE": 2.33}, {"member": "P", "r²SCAN": 2.54, "PBEsol": 2.28, "RPBE": 2.23}, {"member": "S", "r²SCAN": 1.84, "PBEsol": 1.7, "RPBE": 1.6}, {"member": "Cl", "r²SCAN": 1.48, "PBEsol": 1.3, "RPBE": 1.44}, {"member": "Ti", "r²SCAN": 3.91, "PBEsol": 3.66, "RPBE": 3.63}, {"member": "Mn", "r²SCAN": 3.01, "PBEsol": 2.34, "RPBE": 2.51}, {"member": "Co", "r²SCAN": 2.75, "PBEsol": 2.55, "RPBE": 2.5}, {"member": "Ni", "r²SCAN": 2.73, "PBEsol": 2.45, "RPBE": 2.39}, {"member": "Cu", "r²SCAN": 2.57, "PBEsol": 2.29, "RPBE": 2.35}, {"member": "Mo", "r²SCAN": 3.84, "PBEsol": 3.59, "RPBE": 3.49}, {"member": "Ru", "note": "For Ru as an interstitial, or on a site beside an interstitial W atom, at the boundary: at its highest point in either direction the two sides have sheared by 0.5 Å, which one defect couldn't do to a wide boundary, so that barrier may depend on the cell's width.", "r²SCAN": 3.39, "PBEsol": 3.09, "RPBE": 3.08}, {"member": "Ta", "note": "For Ta as an interstitial, or on a site beside an interstitial W atom, at the boundary: at its highest point along [001] the two sides have sheared by 0.5 Å, which one defect couldn't do to a wide boundary, so that barrier may depend on the cell's width.", "r²SCAN": 3.84, "PBEsol": 3.57, "RPBE": 3.51}, {"member": "W's own atoms", "r²SCAN": 3.37, "PBEsol": 3.13, "RPBE": 3.1}, {"member": "Re", "r²SCAN": 3.79, "PBEsol": 3.5, "RPBE": 3.41}], "agreement": {"margin": 0.05, "PBEsol against r²SCAN": {"on_each_member's_sign": {"agree": 22, "disagree": 0}, "on_each_pair's_order": {"agree": 214, "disagree": 3, "too_close_to_tell": 14}, "mean_difference": -0.213, "mean_absolute_difference_as_percent_of_the_mean_size": 8.5, "mean_absolute_difference_in_changes_between_members_as_percent_of_their_mean_size": 14.2}, "RPBE against r²SCAN": {"on_each_member's_sign": {"agree": 22, "disagree": 0}, "on_each_pair's_order": {"agree": 217, "disagree": 1, "too_close_to_tell": 13}, "mean_difference": -0.256, "mean_absolute_difference_as_percent_of_the_mean_size": 9.9, "mean_absolute_difference_in_changes_between_members_as_percent_of_their_mean_size": 11.9}}}, {"quantity": "segregation energy of the lowest state, in eV (negative where it's bound)", "methods_and_checks": [{"for": ["H", "B", "C", "N", "O", "F", "Mg", "Al", "Si", "P", "S", "Cl", "Ti", "Ni", "Cu", "Mo", "Ru", "Ta", "Re"], "about": "r²SCAN forms and saddles in the DFT code, from a learned potential's search, with the other methods as single points on those structures, scaled to their own lattices. They're at 0 K, with one defect in a small periodic cell. Each activation energy counts from the lowest state in its own cell, so a boundary that binds the mover can have a higher one than the crystal and still carry more. H, B, C, N and O were made to travel only as interstitials. This sort missed its lab check, of activation energies in metals. Differences between guests in one metal were off by 0.41 eV, or 148% of their measured size. Differences between metals' self-diffusion were off by 0.50 eV, or 54% of their measured size. Most guests' measurements are of the triple product, which includes segregation, and were compared with the route's top over the guest in the perfect crystal. The median of three of our higher-energy boundaries stood for a polycrystal. Each was taken in its easiest direction, though a real polycrystal needs the harder ones too."}, {"for": ["Mn", "Co"], "about": "r²SCAN forms and saddles in the DFT code, from a learned potential's search, with the other methods as single points on those structures, scaled to their own lattices. They're at 0 K, with one defect in a small periodic cell. Each activation energy counts from the lowest state in its own cell, so a boundary that binds the mover can have a higher one than the crystal and still carry more. H, B, C, N and O were made to travel only as interstitials. This sort missed its lab check, of activation energies in metals. Differences between guests in one metal were off by 0.41 eV, or 148% of their measured size. Differences between metals' self-diffusion were off by 0.50 eV, or 54% of their measured size. Most guests' measurements are of the triple product, which includes segregation, and were compared with the route's top over the guest in the perfect crystal. The median of three of our higher-energy boundaries stood for a polycrystal. Each was taken in its easiest direction, though a real polycrystal needs the harder ones too."}], "members": [{"member": "H", "r²SCAN": -1.03, "PBEsol": -1.08, "RPBE": -1.0}, {"member": "B", "r²SCAN": -4.26, "PBEsol": -4.24, "RPBE": -3.93}, {"member": "C", "r²SCAN": -2.88, "PBEsol": -2.89, "RPBE": -2.59}, {"member": "N", "r²SCAN": -2.39, "PBEsol": -2.38, "RPBE": -2.27}, {"member": "O", "r²SCAN": -2.74, "PBEsol": -2.66, "RPBE": -2.52}, {"member": "F", "r²SCAN": -2.91, "PBEsol": -2.77, "RPBE": -2.56}, {"member": "Mg", "r²SCAN": -0.28, "PBEsol": -0.23, "RPBE": -0.22}, {"member": "Al", "r²SCAN": -0.41, "PBEsol": -0.36, "RPBE": -0.36}, {"member": "Si", "r²SCAN": -1.13, "PBEsol": -0.95, "RPBE": -1.05}, {"member": "P", "r²SCAN": -2.84, "PBEsol": -2.54, "RPBE": -2.57}, {"member": "S", "r²SCAN": -3.02, "PBEsol": -2.76, "RPBE": -2.57}, {"member": "Cl", "r²SCAN": -2.34, "PBEsol": -2.03, "RPBE": -2.06}, {"member": "Ti", "r²SCAN": 0.08, "PBEsol": 0.09, "RPBE": 0.09}, {"member": "Mn", "r²SCAN": -0.38, "PBEsol": -0.5, "RPBE": -0.41}, {"member": "Co", "r²SCAN": -0.8, "PBEsol": -1.34, "RPBE": -1.03}, {"member": "Ni", "r²SCAN": -1.34, "PBEsol": -1.27, "RPBE": -1.08}, {"member": "Cu", "r²SCAN": -0.75, "PBEsol": -0.7, "RPBE": -0.64}, {"member": "Mo", "r²SCAN": -0.11, "PBEsol": -0.1, "RPBE": -0.1}, {"member": "Ru", "note": "For Ru as an interstitial, or on a site beside an interstitial W atom, at the boundary: at its highest point in either direction the two sides have sheared by 0.5 Å, which one defect couldn't do to a wide boundary, so that barrier may depend on the cell's width.", "r²SCAN": -1.04, "PBEsol": -0.98, "RPBE": -0.96}, {"member": "Ta", "note": "For Ta as an interstitial, or on a site beside an interstitial W atom, at the boundary: at its highest point along [001] the two sides have sheared by 0.5 Å, which one defect couldn't do to a wide boundary, so that barrier may depend on the cell's width.", "r²SCAN": -0.12, "PBEsol": -0.12, "RPBE": -0.11}, {"member": "Re", "r²SCAN": -0.4, "PBEsol": -0.39, "RPBE": -0.39}], "agreement": {"margin": 0.05, "PBEsol against r²SCAN": {"on_each_member's_sign": {"agree": 21, "disagree": 0}, "on_each_pair's_order": {"agree": 192, "disagree": 7, "too_close_to_tell": 11}, "mean_difference": 0.0424, "mean_absolute_difference_as_percent_of_the_mean_size": 7.5, "mean_absolute_difference_in_changes_between_members_as_percent_of_their_mean_size": 11.8}, "RPBE against r²SCAN": {"on_each_member's_sign": {"agree": 21, "disagree": 0}, "on_each_pair's_order": {"agree": 188, "disagree": 1, "too_close_to_tell": 21}, "mean_difference": 0.131, "mean_absolute_difference_as_percent_of_the_mean_size": 10.5, "mean_absolute_difference_in_changes_between_members_as_percent_of_their_mean_size": 12.8}}}, {"quantity": "activation energy in the easiest direction less the perfect crystal's, in eV", "methods_and_checks": [{"for": ["H", "B", "C", "N", "O", "F", "Mg", "Al", "Si", "P", "S", "Cl", "Ti", "Ni", "Cu", "Mo", "Ru", "Ta", "W's own atoms", "Re"], "about": "r²SCAN forms and saddles in the DFT code, from a learned potential's search, with the other methods as single points on those structures, scaled to their own lattices. They're at 0 K, with one defect in a small periodic cell. Each activation energy counts from the lowest state in its own cell, so a boundary that binds the mover can have a higher one than the crystal and still carry more. H, B, C, N and O were made to travel only as interstitials. This sort missed its lab check, of activation energies in metals. Differences between guests in one metal were off by 0.41 eV, or 148% of their measured size. Differences between metals' self-diffusion were off by 0.50 eV, or 54% of their measured size. Most guests' measurements are of the triple product, which includes segregation, and were compared with the route's top over the guest in the perfect crystal. The median of three of our higher-energy boundaries stood for a polycrystal. Each was taken in its easiest direction, though a real polycrystal needs the harder ones too."}, {"for": ["Mn", "Co"], "about": "r²SCAN forms and saddles in the DFT code, from a learned potential's search, with the other methods as single points on those structures, scaled to their own lattices. They're at 0 K, with one defect in a small periodic cell. Each activation energy counts from the lowest state in its own cell, so a boundary that binds the mover can have a higher one than the crystal and still carry more. H, B, C, N and O were made to travel only as interstitials. This sort missed its lab check, of activation energies in metals. Differences between guests in one metal were off by 0.41 eV, or 148% of their measured size. Differences between metals' self-diffusion were off by 0.50 eV, or 54% of their measured size. Most guests' measurements are of the triple product, which includes segregation, and were compared with the route's top over the guest in the perfect crystal. The median of three of our higher-energy boundaries stood for a polycrystal. Each was taken in its easiest direction, though a real polycrystal needs the harder ones too."}], "members": [{"member": "H", "r²SCAN": 0.15, "PBEsol": 0.21, "RPBE": 0.15}, {"member": "B", "r²SCAN": 1.21, "PBEsol": 1.2, "RPBE": 1.1}, {"member": "C", "r²SCAN": 0.39, "PBEsol": 0.44, "RPBE": 0.31}, {"member": "N", "r²SCAN": 0.33, "PBEsol": 0.39, "RPBE": 0.42}, {"member": "O", "r²SCAN": 0.75, "PBEsol": 0.7, "RPBE": 0.59}, {"member": "F", "r²SCAN": -0.35, "PBEsol": -0.43, "RPBE": -0.58}, {"member": "Mg", "r²SCAN": -1.73, "PBEsol": -1.67, "RPBE": -1.5}, {"member": "Al", "r²SCAN": -2.02, "PBEsol": -2.12, "RPBE": -1.84}, {"member": "Si", "r²SCAN": -2.55, "PBEsol": -2.66, "RPBE": -2.36}, {"member": "P", "r²SCAN": -2.36, "PBEsol": -2.57, "RPBE": -2.33}, {"member": "S", "r²SCAN": -1.82, "PBEsol": -2.16, "RPBE": -1.97}, {"member": "Cl", "r²SCAN": -2.5, "PBEsol": -2.73, "RPBE": -2.43}, {"member": "Ti", "r²SCAN": -1.67, "PBEsol": -1.63, "RPBE": -1.35}, {"member": "Mn", "r²SCAN": -2.39, "PBEsol": -2.57, "RPBE": -2.22}, {"member": "Co", "r²SCAN": -2.53, "PBEsol": -2.25, "RPBE": -2.11}, {"member": "Ni", "r²SCAN": -2.34, "PBEsol": -2.32, "RPBE": -2.13}, {"member": "Cu", "r²SCAN": -2.73, "PBEsol": -2.71, "RPBE": -2.41}, {"member": "Mo", "r²SCAN": -1.59, "PBEsol": -1.51, "RPBE": -1.33}, {"member": "Ru", "note": "For Ru as an interstitial, or on a site beside an interstitial W atom, at the boundary: at its highest point in either direction the two sides have sheared by 0.5 Å, which one defect couldn't do to a wide boundary, so that barrier may depend on the cell's width.", "r²SCAN": -1.45, "PBEsol": -1.45, "RPBE": -1.21}, {"member": "Ta", "note": "For Ta as an interstitial, or on a site beside an interstitial W atom, at the boundary: at its highest point along [001] the two sides have sheared by 0.5 Å, which one defect couldn't do to a wide boundary, so that barrier may depend on the cell's width.", "r²SCAN": -1.64, "PBEsol": -1.61, "RPBE": -1.37}, {"member": "W's own atoms", "r²SCAN": -2.12, "PBEsol": -2.02, "RPBE": -1.78}, {"member": "Re", "r²SCAN": -1.52, "PBEsol": -1.44, "RPBE": -1.26}], "agreement": {"margin": 0.05, "PBEsol against r²SCAN": {"on_each_member's_sign": {"agree": 22, "disagree": 0}, "on_each_pair's_order": {"agree": 212, "disagree": 5, "too_close_to_tell": 14}, "mean_difference": -0.0195, "mean_absolute_difference_as_percent_of_the_mean_size": 6.1, "mean_absolute_difference_in_changes_between_members_as_percent_of_their_mean_size": 11.2}, "RPBE against r²SCAN": {"on_each_member's_sign": {"agree": 22, "disagree": 0}, "on_each_pair's_order": {"agree": 211, "disagree": 6, "too_close_to_tell": 14}, "mean_difference": 0.13, "mean_absolute_difference_as_percent_of_the_mean_size": 12.0, "mean_absolute_difference_in_changes_between_members_as_percent_of_their_mean_size": 16.0}}}, {"quantity": "activation energy of that mover's dilute flux in the easiest direction less the perfect crystal's, in eV (with the segregation energy counted)", "methods_and_checks": [{"for": ["H", "B", "C", "N", "O", "F", "Mg", "Al", "Si", "P", "S", "Cl", "Ti", "Ni", "Cu", "Mo", "Ru", "Ta", "Re"], "about": "r²SCAN forms and saddles in the DFT code, from a learned potential's search, with the other methods as single points on those structures, scaled to their own lattices. They're at 0 K, with one defect in a small periodic cell. Each activation energy counts from the lowest state in its own cell, so a boundary that binds the mover can have a higher one than the crystal and still carry more. H, B, C, N and O were made to travel only as interstitials. This sort missed its lab check, of activation energies in metals. Differences between guests in one metal were off by 0.41 eV, or 148% of their measured size. Differences between metals' self-diffusion were off by 0.50 eV, or 54% of their measured size. Most guests' measurements are of the triple product, which includes segregation, and were compared with the route's top over the guest in the perfect crystal. The median of three of our higher-energy boundaries stood for a polycrystal. Each was taken in its easiest direction, though a real polycrystal needs the harder ones too."}, {"for": ["Mn", "Co"], "about": "r²SCAN forms and saddles in the DFT code, from a learned potential's search, with the other methods as single points on those structures, scaled to their own lattices. They're at 0 K, with one defect in a small periodic cell. Each activation energy counts from the lowest state in its own cell, so a boundary that binds the mover can have a higher one than the crystal and still carry more. H, B, C, N and O were made to travel only as interstitials. This sort missed its lab check, of activation energies in metals. Differences between guests in one metal were off by 0.41 eV, or 148% of their measured size. Differences between metals' self-diffusion were off by 0.50 eV, or 54% of their measured size. Most guests' measurements are of the triple product, which includes segregation, and were compared with the route's top over the guest in the perfect crystal. The median of three of our higher-energy boundaries stood for a polycrystal. Each was taken in its easiest direction, though a real polycrystal needs the harder ones too."}], "members": [{"member": "H", "r²SCAN": -0.89, "PBEsol": -0.87, "RPBE": -0.85}, {"member": "B", "r²SCAN": -3.05, "PBEsol": -3.05, "RPBE": -2.83}, {"member": "C", "r²SCAN": -2.49, "PBEsol": -2.46, "RPBE": -2.28}, {"member": "N", "r²SCAN": -2.05, "PBEsol": -1.99, "RPBE": -1.85}, {"member": "O", "r²SCAN": -1.99, "PBEsol": -1.96, "RPBE": -1.93}, {"member": "F", "r²SCAN": -3.26, "PBEsol": -3.2, "RPBE": -3.14}, {"member": "Mg", "r²SCAN": -2.02, "PBEsol": -1.9, "RPBE": -1.73}, {"member": "Al", "r²SCAN": -2.43, "PBEsol": -2.48, "RPBE": -2.21}, {"member": "Si", "r²SCAN": -3.69, "PBEsol": -3.62, "RPBE": -3.4}, {"member": "P", "r²SCAN": -5.2, "PBEsol": -5.11, "RPBE": -4.9}, {"member": "S", "r²SCAN": -4.84, "PBEsol": -4.91, "RPBE": -4.54}, {"member": "Cl", "r²SCAN": -4.83, "PBEsol": -4.76, "RPBE": -4.49}, {"member": "Ti", "r²SCAN": -1.58, "PBEsol": -1.54, "RPBE": -1.26}, {"member": "Mn", "r²SCAN": -2.77, "PBEsol": -3.08, "RPBE": -2.63}, {"member": "Co", "r²SCAN": -3.33, "PBEsol": -3.59, "RPBE": -3.13}, {"member": "Ni", "r²SCAN": -3.68, "PBEsol": -3.59, "RPBE": -3.21}, {"member": "Cu", "r²SCAN": -3.48, "PBEsol": -3.42, "RPBE": -3.05}, {"member": "Mo", "r²SCAN": -1.7, "PBEsol": -1.61, "RPBE": -1.43}, {"member": "Ru", "note": "For Ru as an interstitial, or on a site beside an interstitial W atom, at the boundary: at its highest point in either direction the two sides have sheared by 0.5 Å, which one defect couldn't do to a wide boundary, so that barrier may depend on the cell's width.", "r²SCAN": -2.49, "PBEsol": -2.44, "RPBE": -2.17}, {"member": "Ta", "note": "For Ta as an interstitial, or on a site beside an interstitial W atom, at the boundary: at its highest point along [001] the two sides have sheared by 0.5 Å, which one defect couldn't do to a wide boundary, so that barrier may depend on the cell's width.", "r²SCAN": -1.76, "PBEsol": -1.72, "RPBE": -1.49}, {"member": "Re", "r²SCAN": -1.92, "PBEsol": -1.83, "RPBE": -1.65}], "agreement": {"margin": 0.05, "PBEsol against r²SCAN": {"on_each_member's_sign": {"agree": 21, "disagree": 0}, "on_each_pair's_order": {"agree": 198, "disagree": 1, "too_close_to_tell": 11}, "mean_difference": 0.0152, "mean_absolute_difference_as_percent_of_the_mean_size": 2.9, "mean_absolute_difference_in_changes_between_members_as_percent_of_their_mean_size": 7.8}, "RPBE against r²SCAN": {"on_each_member's_sign": {"agree": 21, "disagree": 0}, "on_each_pair's_order": {"agree": 200, "disagree": 3, "too_close_to_tell": 7}, "mean_difference": 0.251, "mean_absolute_difference_as_percent_of_the_mean_size": 8.9, "mean_absolute_difference_in_changes_between_members_as_percent_of_their_mean_size": 9.0}}}]}